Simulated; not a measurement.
{"formula": "Y3Rh9In3Si2", "space_group": "P-62m", "property": "Bader charges", "method": {"name": "r²SCAN, with Bader's analysis of the density", "program": "our DFT code", "known_error": "In our tests on over 100 crystals, our DFT code's and VASP's mean charges of an element differed by 0.01 e in the median, and by about 0.3 e at most, in perchlorates, where our DFT code's match a calculation with all the electrons."}, "notes": ["Sites are numbered by element in the order of the structure's list, and are given only where an element's atoms differ by 0.05 e or more.", "A Bader charge is not an oxidation state: in a salt it's usually smaller, and in an alloy it also counts how the atoms share the space.", "Our own script averages the atoms' charges, and gives any maximum of the density on a bond between two like atoms of a non-metal or metalloid to those atoms.", "Electrons between the atoms, as in an electride, count as an atom's unless the density has a maximum there."], "structure": {"cell": {"a": 9.805, "c": 3.449}, "sites": [["Y", "3f", 0.3976, 0, 0], ["Rh", "3g", 0.167, 0, 0.5], ["Rh", "6k", 0.1849, 0.7009, 0.5], ["In", "3f", 0.7599, 0, 0], ["Si", "2c", "1/3", "2/3", 0]], "relaxed_in": "r²SCAN", "starting_structure": "a guess, made by putting other elements into another crystal's structure, and relaxing or resizing it with learned potentials"}, "values": {"mean_charges_e": {"Y": 1.74, "Rh": -0.91, "In": 0.49, "Si": 0.75}, "charges_of_unlike_sites_e": {"Rh1": -0.78, "Rh2": -0.97}, "mean_basin_volumes_Å3": {"Y": 14.1, "Rh": 19.5, "In": 16.2, "Si": 10.6}}, "ground_state": {"method": "r²SCAN", "program": "our DFT code", "energy_above_hull_meV_per_atom": 0, "magnetic_order": "none"}, "run_times": {"this_property": ["Our DFT code, r²SCAN single point with Bader charges (17 atoms, 350 k-points): 77 s on 4 vCPUs (AMD EPYC)."]}}